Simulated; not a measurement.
{"title": "A molecule breaks one of a surface atom's bonds (the etchant: H₂O; the proton's relay: none; the surface: amorphous Si₂N₂O with 1.7 NH₂, 3.4 OH and 3.4 NH per nm²; the site: 2; the bond: to *O (a back bond); the atom's end groups: F₃; the atom's bonds to the solid: 1; the earlier steps: 2 × HF)", "sort": "a molecule breaks one of a surface atom's bonds", "series": [{"series": "A molecule breaks one of a surface atom's bonds (the proton's relay: none; the surface: amorphous Si₂N₂O with 1.7 NH₂, 3.4 OH and 3.4 NH per nm²; the site: 2; the bond: to *O (a back bond); the atom's end groups: F₃; the atom's bonds to the solid: 1; the earlier steps: 2 × HF)", "what_changes": "the etchant", "here": "H₂O"}, {"series": "A molecule breaks one of a surface atom's bonds (the etchant: H₂O; the proton's relay: none; the atom's end groups: F₃; the atom's bonds to the solid: 1; the earlier steps: 2 × HF; the kind of bond: one to the solid)", "what_changes": "the surface and its site", "here": "amorphous Si₂N₂O with 1.7 NH₂, 3.4 OH and 3.4 NH per nm²; site 2; (*O)SiF₃; bond to *O (a back bond)"}, {"series": "A molecule breaks one of a surface atom's bonds (the etchant: H₂O; the proton's relay: none; the surface: amorphous Si₂N₂O with 1.7 NH₂, 3.4 OH and 3.4 NH per nm²; the site: 2; the atom's end groups at first: F; the kind of bond: one to the solid; the earlier steps' gas: HF)", "what_changes": "the number of earlier steps on that atom, and where an atom has unlike bonds the one that breaks", "here": "2, (*O)SiF₃, bond to *O (a back bond)"}], "method": "The structures were to be converged with r²SCAN+rVV10 on a slab, in VASP 6.6.1, after any search for them with a learned potential.", "no_result": "An earlier step's product didn't relax, or didn't hold together, in DFT. ", "run_times": ["r²SCAN+rVV10 relaxation in VASP, with the learned potential PET-MAD choosing the steps (113 atoms): 473 s on 16 vCPUs (AMD EPYC).", "r²SCAN+rVV10 single point in VASP, after a rough start in RPBE, 3 runs (113 to 115 atoms): 223 to 973 s each on 32 vCPUs (AMD EPYC, Intel Xeon).", "search for the lowest product with the learned potential PET-MAD and D3(BJ) (115 atoms): 600 s on 16 vCPUs (AMD EPYC).", "r²SCAN+rVV10 relaxation in VASP, with the learned potential PET-MAD choosing the steps, 2 runs (113 to 115 atoms): 249 to 368 s each on 32 vCPUs (AMD EPYC).", "r²SCAN+rVV10 relaxation of a molecule in VASP, with the learned potential PET-MAD choosing the steps (2 atoms): 112 s on 8 vCPUs (AMD EPYC).", "r²SCAN+rVV10 single point of a molecule in VASP, after a rough start in RPBE (2 atoms): 94 s on 8 vCPUs (AMD EPYC)."]}